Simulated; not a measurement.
{"material": "I4/mmm HfH₂(101) on I-4 ZnIn₂Se₄(001)", "family": "metals on semiconductors and insulators", "design": {"substrate": "ZnIn2Se4", "film": "HfH2", "fit": 1}, "method": "One abrupt interface between two stoichiometric slabs in vacuum, at 0 K, with the film strained to the substrate. Each crystal was relaxed beforehand in r²SCAN+rVV10 in VASP. The learned potential PET-MAD ranked its faces and endings, and with D3 chose the arrangement, and but for a ferromagnet set the film's thinning and inner displacements and each slab's far face, which DFT holds as they are. r²SCAN+rVV10 in our DFT code (PAW, 480 eV, dipole correction) relaxed up to 6 Å on each side of the interface, and the same atoms of each slab alone, for up to three pairs of endings. The values are those of the pair with the highest work of separation less what its two cuts cost in the potential. Band edges are those of the unstrained bulk crystals in HSE06, plus any spin–orbit shift from r²SCAN in VASP, lined up by the atoms' potentials in each slab's middle, and followed to the interface along any field there.", "check_against_measurements": {"summary": "The barriers were compared with published measurements on 249 pairs, whatever face was measured and with a pair's two barriers related by its measured gap, and were 0.45 eV off for electrons and 0.53 for holes (root mean square), with the largest misses on wide gaps. Their differences between two substrates under one metal beat predicting none, though for electrons only narrowly without the gaps of over 5 eV, but those between two metals on one substrate didn't: they were 0.44 eV off against 0.38, though 70% of those measured at 0.2 eV or more had the right sign. The works were compared with those of 62 pairs, mostly from liquid drops on ceramics or glass and then raised by 28% (the median by which the solid metals' calculated surface energies exceed their liquids' measured surface tensions), and were 0.76 J/m² too high on average, most of all on nitrides, SiC and diamond, and their differences were worse than predicting none (1.04 against 0.54 J/m²). The dipole is unchecked. Where two metals' barriers were calculated to differ by 0.65 eV or more, the measured difference was typically a third of that, so a ranking of metals is the calculation's, and may not hold in real contacts. The 25 electron barriers that were calculated at 0.6 eV or less, with 1.5 eV or more for holes, were 0.5 eV too low on average. About a fifth of the library was added after this comparison: most of its magnets, ordered alloys and semimetals, every crystal of over 24 atoms, and those with Pr, Nd or a noble gas. Eleven electron barriers with those metals, seven of them Cr's, were then 0.77 eV off, or 0.43 without Cr on BN, which was 2.2 eV too low. Three more were stopped unfinished.", "properties": {"electron barrier": {"bar": "missed, with an error in a change of substrate of 0.63 eV, against a bar of 0.40 and 1.31 for predicting no change", "least_change_taken_as_resolved": "0.65 eV"}, "hole barrier": {"bar": "missed, with an error in a change of substrate of 0.80 eV, against a bar of 0.40 and 1.71 for predicting no change", "least_change_taken_as_resolved": "0.8 eV"}}, "failed": {"a barrier's change between two metals on one substrate": "an error of 0.44 eV, against a bar of 0.40 and 0.38 for predicting no change", "work of separation": "an error in a change of 1.04 J/m², against a bar of 0.45 and 0.54 for predicting no change"}}, "known_limit": "Against measurements of liquid metals on crystals with a gap, this method's works of separation did worse than predicting no change. They are those of ideal, clean faces, and can be many times the measured ones, above all on diamond, SiC and nitrides. Our DFT code often warns that a k-mesh, which is shifted off Γ, lacks the crystal's symmetry. For 107 bulk crystals with that warning, the HSE06 gaps were within 0.1 eV of VASP's. Its effect on the slabs is untested.", "warnings": ["ZnIn₂Se₄'s bare levels, and so the dipole, are those of its partly filled plane, and may be far from a real surface's.", "Nothing tests whether the two crystals would react, or whether this interface could be grown. Other faces, endings or oxygen contents can give very different values."], "caution": "Some of these results are doubtful; see the notes after them.", "substrate": {"formula": "ZnIn2Se4", "space_group": "I-4", "lattice_lengths_A": [5.704, 5.704, 11.548], "face": "(001)", "cells_in_the_ending": 2, "outer_planes_before_relaxing": "In, Se₄ at 1.4 Å, Zn₂In₂ at 2.9 Å", "hse06_gap_eV": 1.82, "spin_orbit_coupling_included": true, "bare_ionisation_energy_eV": 6.08, "bare_electron_affinity_eV": 4.26}, "film": {"formula": "HfH2", "space_group": "I4/mmm", "lattice_lengths_A": [3.45, 3.45, 4.309], "face": "(101)", "cells_in_the_ending": 1, "outer_planes_before_relaxing": "H, Hf at 0.7 Å, H at 1.3 Å, H at 2.7 Å", "bare_work_function_eV": 3.85}, "fit": "14 cells of HfH₂(101) on 4 of ZnIn₂Se₄(001), with [1-3-1] along [010], in 130.2 Å² and 280 atoms; the film is strained by +2.6% and −4.8% in the plane and +1.3% along its normal", "values": {"electron_barrier_eV": 0.4, "hole_barrier_eV": 1.42, "work_of_separation_J_per_m2": 1.26, "shortest_distance_across_A": 2.46, "interface_dipole_eV": -0.82}, "standard_errors": {}, "definitions": {"electron_barrier_eV": "The substrate's conduction edge less the Fermi level.", "hole_barrier_eV": "The Fermi level less the substrate's valence edge.", "work_of_separation_J_per_m2": "The energy to part the interface into two relaxed slabs, with the film still strained.", "shortest_distance_across_A": "The shortest distance between an atom of the substrate and one of the film.", "interface_dipole_eV": "How far joining raises the film's levels against the substrate's, from where a common vacuum level puts them."}, "search": ["the learned potential PET-MAD, with D3's dispersion, relaxed 32 placings, and has a work of separation of 1.35 J/m² for this one", "ZnIn₂Se₄(001) is made neutral by a partly filled outer plane, and ends, before relaxing and in 2 cells of its face, in In, Se₄ at 1.4 Å, Zn₂In₂ at 2.9 Å", "HfH₂ ends, before relaxing and in one cell of its face, in H, Hf at 0.7 Å, H at 1.3 Å, H at 2.7 Å"], "other_endings": [], "bonding": "shortest distance across 2.46 Å (H–In, the film's atom first); contacts within 1.17 times their covalent radii and 0.7 Å of both atoms' shortest: Hf–Se 7.7 per nm² at 2.66–3.15 Å, Hf–In 3.1 per nm² at 2.89–3.17 Å", "structure": {"cell_A": [[0.0, 5.704, 0.0], [-22.818, 0.0, 0.0], [0.0, 0.0, 46.08]], "symbols": "In Se Se Se Se Zn In Zn In Se Se Se Se In In Se Se Se Se Zn In Zn In Se Se Se Se In In Se Se Se Se Zn In Zn In Se Se Se Se In In Se Se Se Se Zn In Zn In Se Se Se Se In In Se Se Se Se Zn In Zn In Se Se Se Se In In Se Se Se Se Zn In Zn In Se Se Se Se In In Se Se Se Se Zn In Zn In Se Se Se Se In In Se Se Se Se Zn In Zn In Se Se Se Se In H Hf H H Hf H H Hf H H Hf H H Hf H H Hf H H Hf H H Hf H H Hf H H Hf H H Hf H H Hf H H Hf H H Hf H H Hf H H Hf H H Hf H H Hf H H Hf H H Hf H H Hf H H Hf H H Hf H H Hf H H Hf H H Hf H H Hf H H Hf H H Hf H H Hf H H Hf H H Hf H H Hf H H Hf H H Hf H H Hf H H Hf H H Hf H H Hf H H Hf H H Hf H H Hf H H Hf H H Hf H H Hf H H Hf H H Hf H H Hf H H Hf H H Hf H H Hf H H Hf H H Hf H H Hf H H Hf H H Hf H", "substrate_atoms": 112, "positions_from_the_learned_potential_A": [[-2.84, 5.69, 7.18], [-1.12, 1.81, 7.06], [-10.14, 3.97, 6.87], [-6.98, 1.73, 6.88], [-4.58, 3.88, 7.06], [-8.56, 2.85, 8.33], [-11.07, 5.64, 8.47], [-2.85, 2.85, 8.64], [-6.04, 0.06, 8.46], [-9.68, 1.39, 10.05], [-1.59, 4.47, 9.97], [-4.12, 1.23, 9.98], [-7.43, 4.32, 10.05], [-11.41, 2.85, 11.33], [-5.7, 2.85, 11.33], [-9.91, 4.48, 12.7], [-7.21, 1.23, 12.7], [-4.2, 4.48, 12.7], [-1.5, 1.23, 12.7], [-5.7, 0.0, 14.22], [-8.56, 2.85, 14.22], [-11.41, 0.0, 14.22], [-2.85, 2.85, 14.22], [-6.93, 4.2, 15.74], [-10.18, 1.5, 15.74], [-1.23, 4.2, 15.74], [-4.48, 1.5, 15.74], [-8.56, 0.0, 17.11], [-2.85, 0.0, 17.11], [-7.05, 1.62, 18.48], [-4.35, 4.08, 18.48], [-1.35, 1.62, 18.48], [-10.06, 4.08, 18.48], [-2.85, 2.85, 19.99], [-5.7, 0.0, 19.99], [-8.56, 2.85, 19.99], [-11.41, 0.0, 19.99], [-4.08, 1.35, 21.51], [-7.33, 4.35, 21.51], [-9.79, 1.35, 21.51], [-1.62, 4.35, 21.51], [-5.7, 2.85, 22.88], [-11.41, 2.85, 22.88], [-4.15, 4.5, 24.25], [-1.53, 1.3, 24.34], [-9.92, 4.39, 24.46], [-7.19, 1.22, 24.17], [-0.2, 0.02, 25.92], [-2.86, 2.94, 25.85], [-5.64, 0.09, 25.66], [-8.48, 2.72, 25.94], [-1.37, 4.29, 27.54], [-4.45, 1.51, 27.23], [-6.94, 4.49, 27.27], [-11.21, 1.71, 27.23], [-8.82, 0.65, 27.76], [-14.25, 5.69, 7.18], [-12.53, 1.81, 7.06], [-21.55, 3.97, 6.87], [-18.39, 1.73, 6.88], [-15.99, 3.88, 7.06], [-19.97, 2.85, 8.33], [-22.48, 5.64, 8.47], [-14.26, 2.85, 8.64], [-17.44, 0.06, 8.46], [-21.09, 1.39, 10.05], [-12.99, 4.47, 9.97], [-15.53, 1.23, 9.98], [-18.84, 4.32, 10.05], [-22.82, 2.85, 11.33], [-17.11, 2.85, 11.33], [-21.32, 4.48, 12.7], [-18.62, 1.23, 12.7], [-15.61, 4.48, 12.7], [-12.91, 1.23, 12.7], [-17.11, 0.0, 14.22], [-19.97, 2.85, 14.22], [-22.82, 0.0, 14.22], [-14.26, 2.85, 14.22], [-18.34, 4.2, 15.74], [-21.59, 1.5, 15.74], [-12.64, 4.2, 15.74], [-15.88, 1.5, 15.74], [-19.97, 0.0, 17.11], [-14.26, 0.0, 17.11], [-18.46, 1.62, 18.48], [-15.76, 4.08, 18.48], [-12.76, 1.62, 18.48], [-21.47, 4.08, 18.48], [-14.26, 2.85, 19.99], [-17.11, 0.0, 19.99], [-19.97, 2.85, 19.99], [-22.82, 0.0, 19.99], [-15.49, 1.35, 21.51], [-18.74, 4.35, 21.51], [-21.19, 1.35, 21.51], [-13.03, 4.35, 21.51], [-17.11, 2.85, 22.88], [-22.82, 2.85, 22.88], [-15.53, 4.34, 24.3], [-13.0, 1.16, 24.12], [-21.51, 4.67, 24.24], [-18.51, 1.22, 24.42], [-11.64, 5.54, 25.72], [-14.24, 2.61, 25.88], [-16.87, 5.51, 25.85], [-20.09, 3.03, 25.51], [-13.11, 4.44, 27.28], [-15.7, 1.18, 27.55], [-18.45, 4.06, 27.26], [-21.52, 1.55, 27.18], [-18.97, 0.92, 27.63], [-6.0, 0.35, 39.21], [-7.63, 1.31, 38.4], [-4.39, 5.13, 37.67], [-7.75, 1.42, 36.36], [-4.51, 5.24, 35.6], [-6.16, 0.51, 34.9], [-4.57, 5.29, 33.55], [-6.18, 0.57, 32.86], [-7.85, 1.54, 32.27], [-6.17, 0.62, 30.78], [-6.22, 4.43, 29.98], [-4.62, 5.36, 29.25], [-2.74, 0.35, 39.21], [-4.37, 1.31, 38.4], [-1.13, 5.13, 37.67], [-4.49, 1.42, 36.36], [-1.25, 5.24, 35.6], [-2.9, 0.51, 34.9], [-1.32, 5.37, 33.57], [-2.98, 0.59, 32.86], [-4.59, 1.53, 32.07], [-3.03, 0.69, 30.79], [-2.97, 4.54, 29.99], [-1.35, 5.65, 29.61], [-4.37, 3.21, 39.21], [-6.0, 4.16, 38.4], [-2.76, 2.28, 37.67], [-6.12, 4.27, 36.36], [-2.88, 2.39, 35.6], [-4.53, 3.36, 34.9], [-2.95, 2.48, 33.56], [-4.58, 3.41, 32.8], [-6.21, 4.4, 32.09], [-4.57, 3.47, 30.69], [-4.6, 1.59, 29.88], [-2.93, 2.62, 29.39], [-22.3, 0.35, 39.21], [-1.11, 1.31, 38.4], [-20.69, 5.13, 37.67], [-1.24, 1.42, 36.36], [-20.81, 5.24, 35.6], [-22.46, 0.51, 34.9], [-20.88, 5.31, 33.56], [-22.5, 0.6, 32.88], [-1.34, 1.58, 32.23], [-22.55, 0.7, 30.83], [-22.6, 4.53, 30.07], [-20.96, 5.4, 29.33], [-1.11, 3.21, 39.21], [-2.74, 4.16, 38.4], [-22.32, 2.28, 37.67], [-2.86, 4.27, 36.36], [-22.44, 2.39, 35.6], [-1.27, 3.36, 34.9], [-22.53, 2.49, 33.57], [-1.34, 3.49, 32.89], [-2.97, 4.43, 32.08], [-1.39, 3.64, 30.84], [-1.38, 1.73, 30.28], [-22.62, 2.63, 29.5], [-19.04, 0.35, 39.21], [-20.67, 1.31, 38.4], [-17.43, 5.13, 37.67], [-20.79, 1.42, 36.36], [-17.55, 5.24, 35.6], [-19.2, 0.51, 34.9], [-17.64, 5.33, 33.58], [-19.28, 0.58, 32.84], [-20.9, 1.55, 32.09], [-19.32, 0.66, 30.81], [-19.33, 4.47, 30.05], [-17.61, 5.43, 29.55], [-20.67, 3.21, 39.21], [-22.3, 4.16, 38.4], [-19.06, 2.28, 37.67], [-22.42, 4.27, 36.36], [-19.18, 2.39, 35.6], [-20.83, 3.36, 34.9], [-19.29, 2.46, 33.56], [-20.91, 3.43, 32.83], [-22.53, 4.43, 32.12], [-20.97, 3.51, 30.76], [-20.98, 1.62, 29.99], [-19.33, 2.6, 29.48], [-15.78, 0.35, 39.21], [-17.41, 1.31, 38.4], [-14.17, 5.13, 37.67], [-17.53, 1.42, 36.36], [-14.29, 5.24, 35.6], [-15.94, 0.51, 34.9], [-14.37, 5.32, 33.56], [-16.01, 0.62, 32.91], [-17.66, 1.56, 32.16], [-16.07, 0.7, 30.87], [-16.05, 4.48, 30.32], [-14.47, 5.33, 29.53], [-17.41, 3.21, 39.21], [-19.04, 4.16, 38.4], [-15.8, 2.28, 37.67], [-19.16, 4.27, 36.36], [-15.92, 2.39, 35.6], [-17.57, 3.36, 34.9], [-16.0, 2.5, 33.57], [-17.68, 3.44, 32.9], [-19.29, 4.4, 32.11], [-17.73, 3.52, 30.85], [-17.67, 1.65, 30.11], [-16.06, 2.7, 29.58], [-12.52, 0.35, 39.21], [-14.15, 1.31, 38.4], [-10.91, 5.13, 37.67], [-14.27, 1.42, 36.36], [-11.03, 5.24, 35.6], [-12.68, 0.51, 34.9], [-11.12, 5.29, 33.55], [-12.74, 0.55, 32.8], [-14.38, 1.54, 32.13], [-12.78, 0.57, 30.69], [-12.8, 4.34, 29.94], [-11.12, 5.25, 29.34], [-14.15, 3.21, 39.21], [-15.78, 4.16, 38.4], [-12.54, 2.28, 37.67], [-15.9, 4.27, 36.36], [-12.66, 2.39, 35.6], [-14.31, 3.36, 34.9], [-12.73, 2.43, 33.55], [-14.35, 3.42, 32.88], [-16.01, 4.4, 32.26], [-14.39, 3.44, 30.82], [-14.46, 1.55, 30.06], [-12.85, 2.44, 29.34], [-9.26, 0.35, 39.21], [-10.89, 1.31, 38.4], [-7.65, 5.13, 37.67], [-11.01, 1.42, 36.36], [-7.77, 5.24, 35.6], [-9.42, 0.51, 34.9], [-7.83, 5.35, 33.57], [-9.51, 0.59, 32.89], [-11.13, 1.52, 32.08], [-9.55, 0.66, 30.88], [-9.54, 4.45, 30.19], [-7.86, 5.42, 29.78], [-10.89, 3.21, 39.21], [-12.52, 4.16, 38.4], [-9.28, 2.28, 37.67], [-12.64, 4.27, 36.36], [-9.4, 2.39, 35.6], [-11.05, 3.36, 34.9], [-9.47, 2.48, 33.57], [-11.12, 3.4, 32.82], [-12.75, 4.36, 32.08], [-11.17, 3.39, 30.73], [-11.14, 1.51, 29.86], [-9.42, 2.6, 29.46], [-7.63, 3.21, 39.21], [-9.26, 4.16, 38.4], [-6.02, 2.28, 37.67], [-9.38, 4.27, 36.36], [-6.14, 2.39, 35.6], [-7.79, 3.36, 34.9], [-6.19, 2.46, 33.56], [-7.82, 3.46, 32.9], [-9.47, 4.41, 32.19], [-7.84, 3.54, 30.86], [-7.85, 1.64, 30.29], [-6.32, 2.51, 29.38]], "relaxed_positions_A": [[-2.84, 5.69, 7.18], [-1.12, 1.81, 7.06], [-10.14, 3.97, 6.87], [-6.98, 1.73, 6.88], [-4.58, 3.88, 7.06], [-8.56, 2.85, 8.33], [-11.07, 5.64, 8.47], [-2.85, 2.85, 8.64], [-6.04, 0.06, 8.46], [-9.68, 1.39, 10.05], [-1.59, 4.47, 9.97], [-4.12, 1.23, 9.98], [-7.43, 4.32, 10.05], [-11.41, 2.85, 11.33], [-5.7, 2.85, 11.33], [-9.91, 4.48, 12.7], [-7.21, 1.23, 12.7], [-4.2, 4.48, 12.7], [-1.5, 1.23, 12.7], [-5.7, 0.0, 14.22], [-8.56, 2.85, 14.22], [-11.41, 0.0, 14.22], [-2.85, 2.85, 14.22], [-6.93, 4.2, 15.74], [-10.18, 1.5, 15.74], [-1.23, 4.2, 15.74], [-4.48, 1.5, 15.74], [-8.56, 0.0, 17.11], [-2.85, 0.0, 17.11], [-7.05, 1.62, 18.48], [-4.35, 4.08, 18.48], [-1.35, 1.62, 18.48], [-10.06, 4.08, 18.48], [-2.85, 2.85, 19.99], [-5.7, 0.0, 19.99], [-8.56, 2.85, 19.99], [-11.41, 0.0, 19.99], [-4.08, 1.35, 21.51], [-7.33, 4.35, 21.51], [-9.79, 1.35, 21.51], [-1.62, 4.35, 21.51], [-5.7, 2.85, 22.88], [-11.41, 2.85, 22.88], [-4.16, 4.49, 24.22], [-1.54, 1.28, 24.29], [-9.95, 4.41, 24.41], [-7.22, 1.21, 24.1], [-0.21, -0.03, 25.9], [-2.87, 2.9, 25.84], [-5.68, 0.08, 25.64], [-8.46, 2.75, 25.87], [-1.47, 4.33, 27.52], [-4.58, 1.59, 27.18], [-7.02, 4.5, 27.26], [-11.26, 1.73, 27.21], [-8.8, 0.76, 27.72], [-14.25, 5.69, 7.18], [-12.53, 1.81, 7.06], [-21.55, 3.97, 6.87], [-18.39, 1.73, 6.88], [-15.99, 3.88, 7.06], [-19.97, 2.85, 8.33], [-22.48, 5.64, 8.47], [-14.26, 2.85, 8.64], [-17.44, 0.06, 8.46], [-21.09, 1.39, 10.05], [-12.99, 4.47, 9.97], [-15.53, 1.23, 9.98], [-18.84, 4.32, 10.05], [-22.82, 2.85, 11.33], [-17.11, 2.85, 11.33], [-21.32, 4.48, 12.7], [-18.62, 1.23, 12.7], [-15.61, 4.48, 12.7], [-12.91, 1.23, 12.7], [-17.11, 0.0, 14.22], [-19.97, 2.85, 14.22], [-22.82, 0.0, 14.22], [-14.26, 2.85, 14.22], [-18.34, 4.2, 15.74], [-21.59, 1.5, 15.74], [-12.64, 4.2, 15.74], [-15.88, 1.5, 15.74], [-19.97, 0.0, 17.11], [-14.26, 0.0, 17.11], [-18.46, 1.62, 18.48], [-15.76, 4.08, 18.48], [-12.76, 1.62, 18.48], [-21.47, 4.08, 18.48], [-14.26, 2.85, 19.99], [-17.11, 0.0, 19.99], [-19.97, 2.85, 19.99], [-22.82, 0.0, 19.99], [-15.49, 1.35, 21.51], [-18.74, 4.35, 21.51], [-21.19, 1.35, 21.51], [-13.03, 4.35, 21.51], [-17.11, 2.85, 22.88], [-22.82, 2.85, 22.88], [-15.57, 4.36, 24.31], [-13.04, 1.18, 24.08], [-21.47, 4.62, 24.24], [-18.54, 1.2, 24.29], [-11.69, 5.55, 25.71], [-14.25, 2.64, 25.9], [-16.97, 5.57, 25.84], [-20.1, 2.92, 25.54], [-13.22, 4.53, 27.3], [-15.8, 1.23, 27.57], [-18.44, 3.99, 27.26], [-21.66, 1.57, 27.21], [-19.12, 0.82, 27.64], [-5.93, 0.27, 39.28], [-7.56, 1.22, 38.47], [-4.32, 5.04, 37.74], [-7.68, 1.33, 36.43], [-4.44, 5.15, 35.67], [-6.09, 0.42, 34.97], [-4.54, 5.26, 33.58], [-6.16, 0.55, 32.88], [-7.82, 1.52, 32.28], [-6.18, 0.64, 30.8], [-6.23, 4.47, 30.02], [-4.63, 5.35, 29.22], [-2.67, 0.27, 39.28], [-4.3, 1.22, 38.47], [-1.06, 5.04, 37.74], [-4.43, 1.33, 36.43], [-1.18, 5.15, 35.67], [-2.83, 0.42, 34.97], [-1.29, 5.33, 33.61], [-2.96, 0.56, 32.88], [-4.57, 1.51, 32.11], [-3.04, 0.68, 30.78], [-2.99, 4.52, 30.01], [-1.35, 5.6, 29.63], [-4.3, 3.12, 39.28], [-5.93, 4.07, 38.47], [-2.69, 2.19, 37.74], [-6.06, 4.18, 36.43], [-2.81, 2.3, 35.67], [-4.46, 3.27, 34.97], [-2.92, 2.44, 33.6], [-4.55, 3.38, 32.82], [-6.19, 4.39, 32.14], [-4.59, 3.47, 30.71], [-4.62, 1.6, 29.85], [-2.94, 2.61, 29.37], [-22.23, 0.27, 39.28], [-1.04, 1.22, 38.47], [-20.62, 5.04, 37.74], [-1.17, 1.33, 36.43], [-20.74, 5.15, 35.67], [-22.39, 0.42, 34.97], [-20.85, 5.3, 33.6], [-22.48, 0.6, 32.91], [-1.33, 1.57, 32.24], [-22.55, 0.7, 30.86], [-22.57, 4.54, 30.13], [-20.97, 5.39, 29.3], [-1.04, 3.12, 39.28], [-2.67, 4.07, 38.47], [-22.25, 2.19, 37.74], [-2.8, 4.18, 36.43], [-22.37, 2.3, 35.67], [-1.2, 3.27, 34.97], [-22.49, 2.47, 33.61], [-1.32, 3.46, 32.92], [-2.95, 4.41, 32.1], [-1.38, 3.61, 30.83], [-1.4, 1.7, 30.28], [-22.63, 2.65, 29.52], [-18.97, 0.27, 39.28], [-20.6, 1.22, 38.47], [-17.36, 5.04, 37.74], [-20.72, 1.33, 36.43], [-17.48, 5.15, 35.67], [-19.13, 0.42, 34.97], [-17.6, 5.3, 33.61], [-19.24, 0.57, 32.86], [-20.88, 1.55, 32.13], [-19.31, 0.68, 30.82], [-19.32, 4.47, 30.04], [-17.61, 5.43, 29.55], [-20.6, 3.12, 39.28], [-22.23, 4.07, 38.47], [-18.99, 2.19, 37.74], [-22.35, 4.18, 36.43], [-19.11, 2.3, 35.67], [-20.76, 3.27, 34.97], [-19.25, 2.44, 33.6], [-20.88, 3.43, 32.87], [-22.51, 4.43, 32.16], [-20.94, 3.51, 30.8], [-21.0, 1.63, 29.99], [-19.34, 2.61, 29.47], [-15.71, 0.27, 39.28], [-17.34, 1.22, 38.47], [-14.1, 5.04, 37.74], [-17.46, 1.33, 36.43], [-14.22, 5.15, 35.67], [-15.87, 0.42, 34.97], [-14.34, 5.28, 33.61], [-15.99, 0.59, 32.92], [-17.63, 1.55, 32.15], [-16.06, 0.73, 30.85], [-16.04, 4.51, 30.33], [-14.47, 5.39, 29.55], [-17.34, 3.12, 39.28], [-18.97, 4.07, 38.47], [-15.73, 2.19, 37.74], [-19.09, 4.18, 36.43], [-15.85, 2.3, 35.67], [-17.5, 3.27, 34.97], [-15.97, 2.47, 33.61], [-17.65, 3.42, 32.91], [-19.27, 4.39, 32.14], [-17.71, 3.53, 30.85], [-17.67, 1.68, 30.06], [-16.04, 2.74, 29.6], [-12.45, 0.27, 39.28], [-14.08, 1.22, 38.47], [-10.84, 5.04, 37.74], [-14.2, 1.33, 36.43], [-10.96, 5.15, 35.67], [-12.61, 0.42, 34.97], [-11.09, 5.26, 33.59], [-12.72, 0.52, 32.84], [-14.35, 1.52, 32.14], [-12.75, 0.6, 30.69], [-12.81, 4.38, 29.95], [-11.11, 5.26, 29.33], [-14.08, 3.12, 39.28], [-15.71, 4.07, 38.47], [-12.47, 2.19, 37.74], [-15.83, 4.18, 36.43], [-12.59, 2.3, 35.67], [-14.24, 3.27, 34.97], [-12.71, 2.39, 33.58], [-14.33, 3.39, 32.89], [-15.99, 4.39, 32.28], [-14.38, 3.47, 30.84], [-14.44, 1.61, 30.05], [-12.82, 2.5, 29.34], [-9.19, 0.27, 39.28], [-10.82, 1.22, 38.47], [-7.58, 5.04, 37.74], [-10.94, 1.33, 36.43], [-7.7, 5.15, 35.67], [-9.35, 0.42, 34.97], [-7.8, 5.31, 33.61], [-9.49, 0.58, 32.92], [-11.12, 1.5, 32.13], [-9.53, 0.68, 30.89], [-9.54, 4.46, 30.26], [-7.89, 5.44, 29.76], [-10.82, 3.12, 39.28], [-12.45, 4.07, 38.47], [-9.21, 2.19, 37.74], [-12.57, 4.18, 36.43], [-9.33, 2.3, 35.67], [-10.98, 3.27, 34.97], [-9.44, 2.45, 33.62], [-11.11, 3.37, 32.86], [-12.73, 4.34, 32.13], [-11.17, 3.4, 30.75], [-11.12, 1.53, 29.85], [-9.41, 2.65, 29.45], [-7.56, 3.12, 39.28], [-9.19, 4.07, 38.47], [-5.95, 2.19, 37.74], [-9.31, 4.18, 36.43], [-6.07, 2.3, 35.67], [-7.72, 3.27, 34.97], [-6.15, 2.43, 33.6], [-7.8, 3.44, 32.93], [-9.47, 4.38, 32.24], [-7.84, 3.55, 30.88], [-7.84, 1.66, 30.29], [-6.35, 2.56, 29.36]], "largest_force_eV_per_A": 0.056}, "notes_on_the_results": {"warnings": ["The interface has rearranged, moving an atom of In in ZnIn₂Se₄ by 1.6 Å. The work includes that, and another search could end elsewhere."]}, "run_times": ["structure search with the learned potential PET-MAD and D3 (280 atoms): 509 s on 16 vCPUs (AMD EPYC).", "r²SCAN+rVV10 potentials and edges of a bulk crystal in our DFT code (7 atoms): 6 s on 16 vCPUs (AMD EPYC).", "HSE06 band edges of a bulk crystal in our DFT code (7 atoms): 12 s on 16 vCPUs (AMD EPYC).", "r²SCAN+rVV10 relaxation of a slab in our DFT code, 3 runs (112 to 280 atoms): 590 to 2,165 s each on 16 vCPUs (AMD EPYC, Intel Xeon).", "r²SCAN+rVV10 single point of a slab in our DFT code (280 atoms): 500 s on 60 vCPUs (AMD EPYC).", "r²SCAN+rVV10 single point of a slab in our DFT code, 2 runs (112 to 168 atoms): 179 to 314 s each on 16 vCPUs (AMD EPYC, Intel Xeon)."]}